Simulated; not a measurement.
{"subject": "a clean grain boundary", "material": "IrAl (CsCl type)", "boundary": "Σ11 (441)/(-2-25)[1-10] asymmetric tilt boundary", "method": "Plane-wave PAW DFT in our DFT code, at 0 K, without vibrations or spin–orbit coupling. The cell is a periodic bicrystal of 96 atoms, with two equivalent boundaries about 13 Å apart. r²SCAN relaxed its atoms (to 0.01 eV/Å, from a shaken start in place of the program's test for saddles) and its third vector, with the other two held at r²SCAN's bulk lattice. The boundary's energy is the bicrystal's excess over the perfect crystal, on the same k-points in the plane. The work of separation is the energy to part one boundary into two faces in the same repeat, so it has no plastic work and no larger reconstruction. The faces are as the cut leaves them, and may keep part of the boundary. r²SCAN relaxed the faces on a coarser mesh, and their energy is on the bicrystal's. The values in PBEsol and RPBE are single points on r²SCAN's structures, scaled evenly to each method's own bulk volume. The bicrystal's mesh has 66 k-points, a Gaussian smearing of 0.15 eV is extrapolated to none, and the smooth cutoff's middle is 570 eV in r²SCAN, 450 eV in PBEsol and 450 eV in RPBE. The search for lower electronic states was on for these energies.", "search": "Potentials only proposed the structures. 374 trials, many with annealing, varied the grains' slide and the boundary's number of atoms, in repeats of up to 2 coincidence cells, at the crystal's own composition. Most ran on the learned potential NEP89, and the learned potential PET-MAD ranked the best. The first two searches, which were independent, ended on the same energy. r²SCAN relaxed 4 candidates, and this is the lowest that ended soundly, or the simplest within 0.003 J/m² plus 0.7% of it. The cut is the weakest that the potential found among 69 flat and wavy ones.", "lab_check": "Our energies of conducting compounds' boundaries have no lab check, as we found no usable measurement.", "our_tests": "These are of samples from all our crystals. Of 62 boundaries searched again, about three times as long and from other seeds, 4 fell by 3 to 5% in energy and no other by over 1%. In 30, grains 1.7 times as thick changed the energy by 1.3% on average (at most 6.5%), and the excess volume by 0.03 Å (10% of its mean). Relaxing 13 again, with no symmetry and the program's own tolerances and test for saddles, left 12 within 0.5%, while one grain of the other transformed. On six, VASP's r²SCAN was within 3% of our DFT code's in the work of separation, and in the energy within 4%, or 0.003 J/m² for a twin of 0.02.", "doubts": ["Its work of separation is an upper bound, as a larger repeat or a further search may find a weaker cut."], "geometry": {"disorientation_deg": 50.5, "lower_grain's_directions": {"x": "[1-10]", "y": "[11-8]"}, "r²SCAN_lattice_constants_A": [2.994, 2.994, 2.994], "in_series": ["the misorientation of the (113) twin, on other planes through [1-10], at 54.7° (the plane's inclination to (113))"]}, "boundary_energy_J_m2": {"r²SCAN": 1.509, "PBEsol": 1.443, "RPBE": 1.258}, "work_of_separation_J_m2": {"r²SCAN": 3.29, "PBEsol": 3.49, "RPBE": 2.71}, "agreement": "The methods agree on the sign of the boundary's energy, and span 17% of r²SCAN's value. The methods agree on the sign of the work of separation, and span 24% of r²SCAN's value.", "r²SCAN_form": {"about": "A bond joins unlike atoms within 3.24 Å, so any between like atoms go uncounted. An atom is disturbed if its nearest shells, of twelve or more atoms, lie, as a root mean square, over a tenth of the shortest bond from their places in either grain. A hole's radius is the distance from its middle to the nearest nucleus. Counts are for one boundary.", "excess_volume_A3_per_A2": 0.6, "repeat_in_coincidence_cells": 1, "repeat's_area_A2": 51.5, "the_boundary's_plane_is": "no mirror or glide plane", "disturbed_atoms_per_nm2": 35.0, "net_bonds_missing_per_nm2": 15.5, "bonds_cut_in_separation_per_nm2": 21.4, "shortest_distances_A": {"bicrystal": {"Al–Al": 2.83, "Al–Ir": 2.34, "Ir–Ir": 2.56}, "bulk": {"Al–Al": 2.99, "Al–Ir": 2.59, "Ir–Ir": 2.99}}, "roomiest_hole's_radius_A": {"bicrystal": 2.08, "bulk": 1.67}}, "r²SCAN_sites": {"about": "The 12 most disturbed of the boundary's unlike sites, and then the bulk's.", "columns": ["element", "height_over_the_boundary_A", "in_each_repeat", "bonds", "shortest_bond_A", "mean_bond_A", "voronoi_volume_A3", "bader_charge_e"], "rows": [["Al", 0.73, 1, 7, 2.52, 2.67, 15.5, 2.16], ["Ir", 1.27, 1, 7, 2.47, 2.65, 14.5, -2.19], ["Al", 0.01, 1, 8, 2.7, 2.81, 17.4, 2.0], ["Al", -1.21, 1, 8, 2.62, 2.79, 16.8, 2.09], ["Ir", -0.7, 1, 7, 2.34, 2.59, 14.1, -2.71], ["Ir", 0.53, 1, 7, 2.51, 2.67, 14.9, -2.18], ["Al", -0.58, 1, 8, 2.58, 2.74, 16.4, 2.07], ["Al", 1.64, 1, 6, 2.34, 2.48, 13.9, 2.25], ["Ir", -1.61, 1, 7, 2.52, 2.59, 14.0, -2.6], ["Ir", -2.07, 1, 7, 2.54, 2.6, 14.1, -2.52], ["Ir", -1.23, 1, 7, 2.48, 2.61, 13.7, -2.3], ["Al", -1.25, 1, 6, 2.59, 2.63, 15.9, 2.11], ["Ir", "bulk", null, 8, 2.59, 2.59, 13.4, -2.33], ["Al", "bulk", null, 8, 2.59, 2.59, 13.4, 2.33]]}, "r²SCAN_other_forms": [{"repeat_in_coincidence_cells": 1, "boundary_energy_J_m2": 1.544, "excess_volume_A3_per_A2": 0.5}, {"repeat_in_coincidence_cells": 1, "boundary_energy_J_m2": 1.566, "excess_volume_A3_per_A2": 0.51}], "r²SCAN_structure": {"about": "The relaxed bicrystal, in Cartesian Å. One boundary lies at z = 13.11, and the other at about 0.", "cell": [[4.234, 0.0, 0.0], [2.117, 12.16, 0.0], [0.0, -1.02, 26.215]], "atoms": ["Al 4.23 11.25 0.08", "Al 4.23 8.04 0.67", "Ir 2.12 9.51 0.79", "Al 4.23 2.10 1.30", "Ir 2.12 6.59 1.32", "Al 4.23 5.11 1.33", "Ir 2.12 3.63 1.70", "Ir 2.12 0.82 2.15", "Al 2.12 11.51 2.32", "Ir 4.23 10.00 2.68", "Al 2.12 8.46 3.02", "Ir 4.23 6.98 3.28", "Al 2.12 5.46 3.52", "Ir 4.23 4.02 3.77", "Al 2.12 2.55 4.00", "Ir 4.23 1.10 4.28", "Al 4.23 11.81 4.45", "Ir 2.12 10.33 4.77", "Al 4.23 8.87 4.99", "Ir 2.12 7.37 5.33", "Al 4.23 5.87 5.54", "Ir 2.12 4.40 5.85", "Al 4.23 2.93 6.08", "Ir 2.12 1.46 6.36", "Al 4.23 0.00 6.60", "Ir 4.23 10.70 6.83", "Al 2.12 9.23 7.11", "Ir 4.23 7.76 7.34", "Al 2.12 6.29 7.66", "Ir 4.23 4.79 7.87", "Al 2.12 3.29 8.21", "Ir 4.23 1.83 8.42", "Al 2.12 0.35 8.74", "Ir 2.12 11.06 8.91", "Al 4.23 9.61 9.19", "Ir 2.12 8.14 9.42", "Al 4.23 6.70 9.67", "Ir 2.12 5.18 9.92", "Al 4.23 3.70 10.17", "Ir 2.12 2.16 10.52", "Al 4.23 0.65 10.88", "Ir 4.23 11.34 11.04", "Ir 4.23 8.53 11.50", "Al 2.12 7.05 11.86", "Ir 4.23 5.57 11.88", "Al 2.12 10.06 11.90", "Ir 4.23 2.65 12.41", "Al 2.12 4.12 12.52", "Al 2.12 0.91 13.12", "Ir 4.23 10.39 13.64", "Al 4.23 7.60 13.84", "Ir 4.23 5.01 14.38", "Ir 4.23 0.05 14.73", "Al 4.23 2.52 14.74", "Al 2.12 9.53 14.80", "Ir 2.12 6.95 15.23", "Al 2.12 4.32 15.53", "Ir 2.12 1.76 15.91", "Al 4.23 11.37 15.95", "Ir 4.23 8.78 16.21", "Al 4.23 6.18 16.55", "Ir 4.23 3.58 16.97", "Al 4.23 0.98 17.12", "Ir 2.12 10.58 17.30", "Al 2.12 8.00 17.51", "Ir 2.12 5.40 17.91", "Al 2.12 2.81 18.21", "Ir 2.12 0.22 18.43", "Al 4.23 9.83 18.58", "Ir 4.23 7.26 18.85", "Al 4.23 4.66 19.23", "Ir 4.23 2.06 19.52", "Al 4.23 -0.51 19.70", "Ir 2.12 9.08 19.89", "Al 2.12 6.48 20.18", "Ir 2.12 3.88 20.55", "Al 2.12 1.31 20.82", "Ir 4.23 10.92 20.98", "Al 4.23 8.33 21.20", "Ir 4.23 5.74 21.49", "Al 4.23 3.14 21.90", "Ir 4.23 0.56 22.11", "Al 2.12 10.16 22.29", "Ir 2.12 7.56 22.44", "Al 2.12 4.96 22.86", "Ir 2.12 2.36 23.20", "Al 2.12 -0.23 23.46", "Ir 4.23 9.38 23.50", "Al 4.23 6.82 23.88", "Ir 4.23 4.19 24.18", "Al 4.23 1.61 24.61", "Al 2.12 8.62 24.66", "Ir 2.12 11.09 24.68", "Ir 2.12 6.13 25.03", "Al 2.12 3.54 25.57", "Ir 2.12 0.75 25.77"]}, "run_times": ["search for the boundary's low forms, on the learned potential NEP89 (in LAMMPS) and the learned potential PET-MAD, 2 runs: 350 to 489 s each on 16 vCPUs (AMD EPYC).", "r²SCAN relaxation of the bulk, in our DFT code (2 atoms): 16 s on 16 vCPUs (AMD EPYC).", "r²SCAN relaxation of one form of the boundary, with single points of it and of the perfect crystal, in our DFT code, 3 runs (96 to 98 atoms): 408 to 568 s each on 16 vCPUs (AMD EPYC).", "r²SCAN relaxation of one form of the boundary, with single points of it and of the perfect crystal, in our DFT code (188 atoms): 594 s on 32 vCPUs (AMD EPYC).", "r²SCAN single points of the bicrystal and the perfect crystal, in our DFT code, 3 runs (96 to 98 atoms): 1,927 to 3,765 s each on 16 vCPUs (AMD EPYC, Intel Xeon).", "search for the weakest cut, on the learned potential PET-MAD (96 atoms): 210 s on 16 vCPUs (AMD EPYC).", "r²SCAN relaxation and single point of the cleaved cell, in our DFT code (96 atoms): 829 s on 32 vCPUs (AMD EPYC).", "PBEsol relaxation of the bulk, in our DFT code (2 atoms): 14 s on 16 vCPUs (AMD EPYC).", "PBEsol single points of the bicrystal and the perfect crystal, in our DFT code (96 atoms): 640 s on 16 vCPUs (AMD EPYC).", "PBEsol single point of the cleaved cell, in our DFT code (96 atoms): 322 s on 32 vCPUs (AMD EPYC).", "RPBE relaxation of the bulk, in our DFT code (2 atoms): 12 s on 16 vCPUs (AMD EPYC).", "RPBE single points of the bicrystal and the perfect crystal, in our DFT code (96 atoms): 452 s on 16 vCPUs (AMD EPYC).", "RPBE single point of the cleaved cell, in our DFT code (96 atoms): 262 s on 32 vCPUs (Intel Xeon)."]}